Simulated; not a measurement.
{"formula": "CsPaOBr4", "space_group": "C2/m", "property": "effective masses", "method": {"name": "r²SCAN+rVV10 without spin–orbit coupling or phonons, as the bare bands' conductivity masses, averaged over each edge's carriers at 300 K", "program": "The DFT code and BoltzTraP2 26.3.1"}, "notes": ["A carrier's mass is the harmonic mean over directions.", "The distance to the next band is the least at one k-point, among the states within 0.1 eV of the edge.", "A density-of-states mass gives the effective density of states at 300 K, and can lie under the conductivity mass where a band isn't parabolic.", "Values are capped at 50 mₑ. A heavier mass is only rough, and the interpolation's noise can make it far too light.", "In reality an actinide's 5f bands are much changed by spin–orbit coupling and by correlation, which are left out, so the figures for any edge that is made of them are only a rough guide.", "Coordinates of k are in the reciprocal axes of the conventional cell.", "The remaining notes are on the crystal's structure and ground state.", "Few compounds of Pa have been made, so a missing competing phase is likelier than usual.", "Where empty 5f levels set the gap, that in r²SCAN+rVV10 can be far narrower than a hybrid functional's, and we haven't tested it against measurement.", "With spin–orbit coupling a gap in r²SCAN+rVV10 is usually too narrow, so it needn't be nearer the real one than the gap without."], "caution": "Some of these results are doubtful; see the notes after them.", "structure": {"cell": {"a": 13.282, "b": 4.17, "c": 8.688, "beta": 110.07}, "sites": [["Cs", "2a", 0, 0, 0], ["Pa", "2d", 0, 0.5, 0.5], ["O", "2c", 0, 0, 0.5], ["Br", "4i", 0.3432, 0, 0.1914], ["Br", "4i", 0.3527, 0, 0.658]], "relaxed_in": "r²SCAN+rVV10", "starting_structure": "a guess, made by putting other elements into another crystal's structure, and relaxing or resizing it with learned potentials"}, "values": {"electron_mass_mₑ": 36, "electron_masses_by_direction_mₑ": {"along b": 13, "at 8° from c": "over 50", "at 8° from the normal to the bc plane": "over 50"}, "electron_density_of_states_mass_mₑ": 20, "effective_density_of_conduction_states_at_300_K_per_cm3": 2.2e+21, "conduction_bottom_at": "zone-boundary point k = (0.5, 0.5, 0)", "distance_to_the_next_conduction_band_eV": 0.19, "hole_mass_mₑ": 1.4, "hole_masses_by_direction_mₑ": {"along b": 0.68, "at 2° from [10−1]": 2.8, "at 23° from [101]": 2.9}, "hole_density_of_states_mass_mₑ": 1.6, "effective_density_of_valence_states_at_300_K_per_cm3": 5.1e+19, "valence_top_at": "Γ", "distance_to_the_next_valence_band_eV": 0.06}, "ground_state": {"method": "r²SCAN+rVV10", "program": "dft", "energy_above_hull_meV_per_atom": 2, "magnetic_order": "none"}, "notes_on_the_results": {"notes": ["Electrons, whose edge lies at the zone-boundary point k = (0.5, 0.5, 0): 12.7 mₑ along b, 270 at 8° from c and 900 at 8° from the normal to the bc plane, with a harmonic mean of 36.0. Their density-of-states mass, with all bands and valleys, is 19.8 mₑ. At the edge's own wavevector, the next band lies 0.19 eV higher. Among the states within 0.1 eV of the edge, that vertical distance is no smaller.", "The remaining notes are on the crystal's structure and ground state.", "The crystal's strongest bonds, judged by their lengths, formed layers before its relaxation, and now form a three-dimensional network."], "on_the_method": {"known_error": "We have no test on bands as narrow as its electrons', whose masses depend strongly on the functional, and whose real carriers often hop as small polarons."}}, "run_times": {"this_property": ["r²SCAN+rVV10 single point with band energies (7 atoms, 48 k-points, bands at 72 k-points): 13 s on 4 vCPUs (AMD EPYC).", "r²SCAN+rVV10 single point with band energies, 4 runs (7 atoms, 48 k-points): from 7 s (bands at 223 k-points) to 11 s (bands at 320 k-points) on 16 vCPUs (AMD EPYC), summing to 34 s.", "BoltzTraP2, band interpolation and Boltzmann transport (7 atoms, 9 bands, 551 irreducible k-points): 8 s on 4 vCPUs (Intel Xeon).", "Together these used 10 vCPU-minutes."]}}